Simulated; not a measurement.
{"formula": "SrMnN2", "space_group": "Cmce", "property": "altermagnetism and spin splitting", "method": {"name": "r²SCAN", "program": "dft", "known_error": "Its classing of a given order agreed with a second analysis for all 137 antiferromagnets in our tests, so it is as sure as the calculated order and structure."}, "notes": ["These values belong to the calculated collinear order, which may well not be the real one, and another order would have others.", "In the calculated order, spins are opposed in all of the Mn–Mn pairs at 2.51 Å and in none at 3.18 Å. The real crystal's pattern can be another.", "The remaining notes are on the crystal's structure and ground state.", "r²SCAN can choose the wrong magnetic order, or give one to a crystal that really has none."], "caution": "The crystal's structure or ground state is in some doubt; see the notes after the results.", "structure": {"cell": {"a": 5.468, "b": 11.468, "c": 7.307}, "sites": [["Sr", "8f", 0, 0.1702, 0.0738], ["Mn", "8f", 0, 0.0641, 0.6394], ["N", "8e", 0.25, 0.3595, 0.25], ["N", "8f", 0, 0.099, 0.4005]], "relaxed_in": "r²SCAN", "starting_structure": "a guess, made by putting other elements into a structure that a learned potential had relaxed, and scaling its cell"}, "values": {"is_altermagnet": false, "largest_spin_moment_within_a_sphere_μB": 1.9, "best_other_order_less_best_altermagnet_meV_per_magnetic_atom": -181}, "ground_state": {"method": "r²SCAN", "program": "dft", "energy_above_hull_meV_per_atom": 36, "magnetic_order": "antiferromagnetic"}, "notes_on_the_results": {"notes": ["It isn't an altermagnet, since an inversion takes one spin's atoms to the other's, which makes the two spins' bands the same at every k-point. Of the orders that were searched, the best altermagnet lies 181 meV per Mn higher. That compares the best order of each sort on the structure and k-points of the search's rougher runs, and so leaves out what each gains by relaxing.", "The remaining notes are on the crystal's structure and ground state.", "The crystal's relaxation moved far from the starting structure.", "Calculated moments can open a gap as narrow as this crystal's in one that is really a metal, as r²SCAN's do in TaSe₂, though a real gap may also be wider."]}}